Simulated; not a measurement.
{"material": "P-4m2 InGaP₂(001) [zincblende (100)] on I-42d MgGeP₂(001)", "family": "junctions of semiconductors and insulators", "design": {"substrate": "MgGeP2", "film": "InGaP2", "fit": 1}, "method": "One abrupt interface between two stoichiometric slabs in vacuum, at 0 K, with the film strained to the substrate. Indices are on the axes of each space group's standard setting. Each crystal was relaxed beforehand in r²SCAN+rVV10 in VASP. The learned potential PET-MAD ranked its faces and endings, and with D3 chose the arrangement, and but for magnetic metals and some other magnets set the film's thinning and inner displacements and each slab's far face, which DFT holds as they are. r²SCAN+rVV10 in our DFT code (PAW, 480 eV, dipole correction) relaxed up to 6 Å on each side of the interface, and the same atoms of each slab alone, for up to three pairs of endings. The values are those of the pair with the highest work of separation less the cost of its two cuts, which is the potential's less what the bare slabs gain in DFT. A further search with PET-MAD and D3 then tried InGaP₂(001) with endings that keep alternate atoms of a plane, as on a chessboard. Its best pair of endings was relaxed in the same way, with its next if that was within 0.5 J/m², unless the potential put them over 1.5 J/m² behind the first search's best. They're ranked against single points of the first search's leading pair on that build, whose relaxed bare substrate they use where they share it. In that ranking the cuts' costs are from the bare slabs' DFT energies. Any lead of under 0.4 J/m² then counts as a tie, as does one against a further pair that rests on the cost of a slab whose two faces are unlike. Band edges are those of the unstrained bulk crystals in HSE06, plus any spin–orbit shift, lined up by the atoms' potentials in each slab's middle, and followed to the interface along any field there. The spin–orbit shifts of MgGeP₂ and InGaP₂ are from r²SCAN in VASP.", "check_against_measurements": {"summary": "The valence offsets were compared with published measurements on 103 pairs, whatever face was measured, and the conduction offsets on 40, many of them derived from measured gaps. They were 0.91 and 0.93 eV off (root mean square). Half of the valence offsets were within 0.38 eV, but 19 missed by over 1 eV, and the worst by 3.9 eV. Sorted afterwards, those with a face that is said to be made neutral by a partly filled plane, or with a warning of a field, did no better than predicting no change, and those with a gap of over 6 eV were about 1.2 eV off. The work and the dipole are unchecked. About a fifth of the library was added after this comparison: most of its magnets, ordered alloys and semimetals, every crystal of over 24 atoms, and those with Pr, Nd or a noble gas.", "properties": {"valence offset": {"bar": "missed, with a mean error in a change of 0.92 eV, against a bar of 0.35 and 1.76 for predicting no change", "least_change_taken_as_resolved": "0.95 eV"}, "conduction offset": {"bar": "missed, with a mean error in a change of 0.70 eV, against a bar of 0.35 and 1.42 for predicting no change", "least_change_taken_as_resolved": "0.95 eV"}}}, "known_limit": "Our DFT code often warns that a k-mesh, which is shifted off Γ, lacks the crystal's symmetry. For 107 bulk crystals with that warning, the HSE06 gaps were within 0.1 eV of VASP's. Its effect on the slabs is untested.", "warnings": ["Under this face, InGaP₂'s ordered cell has planes with unlike shares of In and Ga, where a random alloy's are alike. So its bare levels and the values belong to this ordering and ending, and needn't be the alloy's.", "InGaP₂ is a small ordered cell, which stands for a crystal whose mixed atoms are usually disordered. Its gap and band edges may differ from a random one's by a few tenths of an eV.", "Nothing tests how far the two crystals would react in time, or whether this interface could be grown. Other faces, endings or oxygen contents can give very different values."], "caution": "Some of these results are doubtful; see the notes after them.", "substrate": {"formula": "MgGeP2", "space_group": "I-42d", "lattice_lengths_A": [5.746, 5.746, 10.588], "face": "(001)", "cells_in_the_ending": 1, "outer_planes_before_relaxing": "P, MgGe at 1.3 Å, P₂ at 2.6 Å (the cut goes through a plane of P₂, and leaves it partly filled, with P)", "on_the_relaxed_bare_face": "each element's outermost atom lies at a depth of 0.0 Å for P, 1.1 Å for Mg and 1.5 Å for Ge", "hse06_gap_eV": 2.09, "r2scan_rvv10_gap_without_spin_orbit_coupling_eV": 1.67, "spin_orbit_coupling_included": true, "bare_ionisation_energy_eV": null, "bare_electron_affinity_eV": null}, "film": {"formula": "InGaP2", "space_group": "P-4m2", "lattice_lengths_A": [3.985, 3.985, 5.709], "face": "(001)", "cells_in_the_ending": 2, "outer_planes_before_relaxing": "P, Ga₂ at 1.3 Å, P₂ at 2.6 Å", "on_the_relaxed_bare_face": "each element's outermost atom lies at a depth of 0.0 Å for P, 1.7 Å for Ga and 4.4 Å for In", "note": "The lattice lengths are the unstrained crystal's, and the bare levels the strained film's.", "hse06_gap_eV": 1.78, "r2scan_rvv10_gap_without_spin_orbit_coupling_eV": 1.4, "spin_orbit_coupling_included": true, "bare_ionisation_energy_eV": null, "bare_electron_affinity_eV": null}, "fit": "2 cells of InGaP₂(001) on 1 of MgGeP₂(001), in 33.0 Å² and 60 atoms; the film is strained by +2.0% and +2.0% in the plane and −2.0% along its normal", "values": {"valence_offset_eV": 0.3, "conduction_offset_eV": -0.01, "work_of_separation_J_per_m2": null, "shortest_distance_across_A": 2.34, "interface_dipole_eV": null, "alignment": "between types I and II, as the two conduction edges are nearly level"}, "standard_errors": {"work_of_separation_J_per_m2": null, "interface_dipole_eV": null}, "definitions": {"valence_offset_eV": "The film's valence edge less the substrate's.", "conduction_offset_eV": "The film's conduction edge less the substrate's.", "work_of_separation_J_per_m2": "The energy to part the interface into two relaxed slabs, with the film still strained.", "shortest_distance_across_A": "The shortest distance between an atom of the substrate and one of the film.", "interface_dipole_eV": "How far joining raises the film's levels against the substrate's, from where a common vacuum level puts them.", "standard_errors": "Rough allowances for tied endings, a field in a slab, charge in r²SCAN's bands or a semimetal's gap on the k-mesh. They aren't statistical, and leave out the method's own error."}, "search": ["MgGeP₂ ends, before relaxing and in one cell of its face, in P, MgGe at 1.3 Å, P₂ at 2.6 Å (the cut goes through a plane of P₂, and leaves it partly filled, with P)", "InGaP₂(001) is made neutral by a partly filled outer plane, and ends, before relaxing and in 2 cells of its face, in P, Ga₂ at 1.3 Å, P₂ at 2.6 Å", "InGaP₂'s indices are on its ordered cell's axes, and its (001) is the (100) face of its parent zincblende"], "other_endings": null, "bonding": "shortest distance across 2.34 Å (P–Ge, the film's atom first); contacts within 1.17 times their covalent radii and 0.7 Å of both atoms' shortest: P–Ge 3.0 per nm² at 2.34 Å, Ga–P 6.1 per nm² at 2.39–2.42 Å, P–Mg 3.0 per nm² at 2.52 Å", "structure": {"cell_A": [[5.746, 0.0, 0.0], [0.0, 5.746, 0.0], [0.0, 0.0, 56.0]], "symbols": "P Mg Ge P P Mg Ge P P Mg Ge P P Mg Ge P P Mg Ge P P Mg Ge P P Mg Ge P P In In P P Ga Ga P P In In P P Ga Ga P P In In P P Ga Ga P P In In P P Ga Ga P", "substrate_atoms": 28, "positions_from_the_learned_potential_A": [[1.78, 5.03, 7.36], [2.58, 3.06, 8.65], [0.43, 5.41, 9.0], [1.27, 1.48, 10.14], [4.48, 4.21, 10.04], [2.94, 0.01, 11.38], [5.73, 2.87, 11.5], [4.31, 1.6, 12.8], [1.46, 4.16, 12.75], [0.0, 0.0, 14.1], [2.87, 2.87, 14.1], [4.14, 4.31, 15.42], [1.61, 1.44, 15.42], [0.0, 2.87, 16.75], [2.87, 0.0, 16.75], [1.44, 4.48, 18.07], [4.31, 1.26, 18.07], [2.87, 2.87, 19.39], [0.0, 0.0, 19.39], [1.25, 1.45, 20.71], [4.5, 4.3, 20.71], [2.87, 5.74, 21.98], [5.74, 2.87, 22.06], [4.26, 1.6, 23.34], [1.47, 4.15, 23.34], [5.74, 5.74, 24.61], [2.87, 2.87, 24.7], [1.51, 1.47, 25.99], [1.42, 1.47, 48.64], [0.31, 0.31, 46.81], [2.56, 2.56, 46.8], [4.3, 1.43, 45.34], [1.43, 4.31, 45.34], [5.73, 2.88, 44.04], [2.88, 5.72, 44.04], [1.43, 1.43, 42.77], [4.3, 4.3, 42.77], [5.74, 5.74, 41.25], [2.87, 2.86, 41.25], [4.3, 1.43, 39.73], [1.43, 4.3, 39.73], [5.74, 2.86, 38.45], [2.87, 5.74, 38.45], [1.43, 1.43, 37.17], [4.3, 4.3, 37.17], [5.74, 5.74, 35.66], [2.87, 2.86, 35.66], [4.3, 1.43, 34.14], [1.43, 4.3, 34.14], [5.74, 2.86, 32.86], [2.87, 5.74, 32.86], [1.43, 1.43, 31.58], [4.3, 4.3, 31.58], [5.74, 5.74, 30.08], [2.86, 2.87, 30.05], [4.33, 1.42, 28.55], [1.4, 4.32, 28.55], [5.74, 2.87, 27.25], [2.86, 5.74, 27.3], [4.22, 4.28, 26.0]], "relaxed_positions_A": [[1.78, 5.03, 7.36], [2.58, 3.06, 8.65], [0.43, 5.41, 9.0], [1.27, 1.48, 10.14], [4.48, 4.21, 10.04], [2.94, 0.01, 11.38], [5.73, 2.87, 11.5], [4.31, 1.6, 12.8], [1.46, 4.16, 12.75], [0.0, 0.0, 14.1], [2.87, 2.87, 14.1], [4.14, 4.31, 15.42], [1.61, 1.44, 15.42], [0.0, 2.87, 16.75], [2.87, 0.0, 16.75], [1.44, 4.48, 18.07], [4.31, 1.26, 18.07], [2.87, 2.87, 19.39], [0.0, 0.0, 19.39], [1.25, 1.45, 20.71], [4.5, 4.3, 20.71], [2.87, 5.74, 21.98], [5.74, 2.87, 22.06], [4.26, 1.6, 23.34], [1.47, 4.15, 23.34], [5.74, 5.74, 24.61], [2.87, 2.87, 24.7], [1.51, 1.47, 25.99], [1.42, 1.47, 48.64], [0.31, 0.31, 46.81], [2.56, 2.56, 46.8], [4.3, 1.43, 45.34], [1.43, 4.31, 45.34], [5.73, 2.88, 44.04], [2.88, 5.72, 44.04], [1.43, 1.43, 42.77], [4.3, 4.3, 42.77], [5.74, 5.74, 41.25], [2.87, 2.86, 41.25], [4.3, 1.43, 39.73], [1.43, 4.3, 39.73], [5.74, 2.86, 38.45], [2.87, 5.74, 38.45], [1.43, 1.43, 37.17], [4.3, 4.3, 37.17], [5.74, 5.74, 35.66], [2.87, 2.86, 35.66], [4.3, 1.43, 34.14], [1.43, 4.3, 34.14], [5.74, 2.86, 32.86], [2.87, 5.74, 32.86], [1.43, 1.43, 31.58], [4.3, 4.3, 31.58], [5.74, 5.74, 30.08], [2.86, 2.87, 30.05], [4.33, 1.42, 28.55], [1.4, 4.32, 28.55], [5.74, 2.87, 27.25], [2.86, 5.74, 27.3], [4.22, 4.28, 26.0]], "largest_force_eV_per_A": 0.063}, "notes_on_the_results": {"warnings": ["MgGeP₂'s bare levels, and so the dipole, are those of its partly filled plane, and may be far from a real surface's. So may the line-up, where the crystals hardly bond.", "Alone, the slab of InGaP₂ has states deep in its gap, as a face that isn't fully reconstructed does. Its bare levels, the dipole and the work may therefore be far from a real surface's, and so may the line-up where the crystals hardly bond.", "Another arrangement ties with the reported one, so its values could have come first.", "The comparison with measurements was made on an earlier build than this pair's runs, and wasn't repeated on theirs."], "why_null": "Values of bare_ionisation_energy_eV, bare_electron_affinity_eV, work_of_separation_J_per_m2, interface_dipole_eV and other_endings that aren't known to be sound are left out."}, "run_times": ["structure search with the learned potential PET-MAD and D3 (60 atoms): 183 s on 16 vCPUs (AMD EPYC).", "r²SCAN+rVV10 potentials and edges of a bulk crystal in our DFT code, 2 runs (4 to 8 atoms): 5 s each on 16 vCPUs (AMD EPYC).", "HSE06 band edges of a bulk crystal in our DFT code, 2 runs (4 to 8 atoms): 8 to 10 s each on 16 vCPUs (AMD EPYC).", "r²SCAN+rVV10 relaxation of a slab in our DFT code, 5 runs (28 to 60 atoms): 34 to 118 s each on 16 vCPUs (AMD EPYC, Intel Xeon).", "r²SCAN+rVV10 single point of a slab in our DFT code, 5 runs (28 to 60 atoms): 14 to 44 s each on 16 vCPUs (AMD EPYC).", "structure search with the learned potential PET-MAD and D3 (60 atoms): 156 s on 16 vCPUs (Intel Xeon).", "r²SCAN+rVV10 single point of a slab in our DFT code, 7 runs (28 to 60 atoms): 16 to 108 s each on 8 vCPUs (AMD EPYC, Intel Xeon).", "potentials and band edges of a bulk crystal in our DFT code, in r²SCAN+rVV10, 2 runs (4 to 8 atoms): 5 to 8 s each on 16 vCPUs (AMD EPYC).", "r²SCAN+rVV10 relaxation of a slab in our DFT code, 2 runs (60 atoms): 24 to 61 s each on 16 vCPUs (AMD EPYC, Intel Xeon).", "r²SCAN+rVV10 relaxation of a slab in our DFT code, 2 runs (32 atoms): 34 to 53 s each on 8 vCPUs (AMD EPYC).", "energies of bare slabs, with their faces cut and relaxed, in the learned potential PET-MAD with D3, 2 runs (32 atoms): 31 to 32 s each on 4 vCPUs (AMD EPYC).", "HSE06 band edges of MgGeP₂, at listed points and over the zone, in our DFT code (8 atoms): 14 s on 16 vCPUs (AMD EPYC).", "HSE06 band edges of InGaP₂, at listed points and over the zone, in our DFT code (4 atoms): 10 s on 16 vCPUs (Intel Xeon)."]}